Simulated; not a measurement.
{"formula": "Mg2MoGa3", "space_group": "Cmcm", "property": "orbital make-up of the electronic states", "method": {"name": "r²SCAN, with Löwdin's projections of the states", "program": "our DFT code", "known_error": "In our tests on 61 crystals, our DFT code and VASP agreed within 0.05 eV on a centre and 1 point on a share nine times in ten, but another choice of orbitals often changes a share by 10 to 60% of itself, and typically moves a centre by 0.1 eV, or by 0.3 for an early metal's d and 0.7 for a metal's p."}, "notes": ["Our DFT code projects the states on free atoms' orbitals, made orthogonal by Löwdin's method, and our own script averages over energy, so counts and shares are approximate.", "A shell's centre is the mean energy of the middle 80% of its filled states, over all its element's atoms, and its marks are the means around their 10% and 90% points. Its count includes its share of the bonds, so a formally empty shell has one too.", "Energies are from the Fermi level, and states are counted down to −17 eV. A shell may have gaps between its marks, so its centre is a mean and needn't be a level. Weight in a distant band can pull a mark far out, and the centre too.", "Densities of states are of both spins, and are converged to about 5%, except beside narrow peaks and in dips. Those at the Fermi level are averaged over about 0.1 eV, so beside a steep edge they take in its tail.", "The rest of the states lies in shells that aren't named, such as most elements' outer s, or in no orbital, as between the atoms. Most metals' empty p shells aren't projected on, so their neighbours' counts and shares take in part of that weight."], "values": {"filled_shells": {"Mo 4d": {"electrons_per_atom": 5.8, "centre_eV": -1.87, "lower_mark_eV": -4.7, "upper_mark_eV": -0.7}, "Ga 4s": {"electrons_per_atom": 1.2, "centre_eV": -6.58, "lower_mark_eV": -9.7, "upper_mark_eV": -2.1}, "Ga 4p": {"electrons_per_atom": 2.5, "centre_eV": -3.48, "lower_mark_eV": -7.8, "upper_mark_eV": -0.9}}, "states_at_the_fermi_level_per_eV_per_atom": 0.21, "mean_states_per_eV_per_atom_in_ranges_from_the_fermi_level": {"−1.5 to 0 eV": 0.5, "−0.3 to 0 eV": 0.22, "0 to 0.3 eV": 0.21, "0 to 1.5 eV": 0.35}, "shares_at_the_fermi_level_percent": {"Ga 4p": 46, "Mo 4d": 41, "Ga 4s": 3, "the rest": 11}, "states_at_the_fermi_level_per_eV_per_atom_of_its_element": {"Mo 4d": 0.52, "Ga 4s": 0.012, "Ga 4p": 0.2}}, "structure": {"cell": {"a": 5.442, "b": 8.886, "c": 8.661}, "sites": [["Mg", "8f", 0, 0.3197, 0.0697], ["Mo", "4c", 0, 0.8428, 0.25], ["Ga", "4a", 0, 0, 0], ["Ga", "8g", 0.2343, 0.5911, 0.25]], "relaxed_in": "r²SCAN", "starting_structure": "a guess, made by putting other elements into another crystal's structure, and relaxing or resizing it with learned potentials"}, "ground_state": {"method": "r²SCAN", "program": "our DFT code", "energy_above_hull_meV_per_atom": 0, "magnetic_order": "none"}, "notes_on_the_results": {"notes": ["Within 1.5 eV of the Fermi level the density of states, per eV and atom and averaged over about 0.1 eV, is highest (0.92) at −1.05 eV. It stays above half of that from −2.83 to −0.73 eV, which reaches beyond those 1.5 eV. Within 1.5 eV of the Fermi level it is lowest (0.21) at +0.10 eV."]}, "run_times": {"this_property": ["Our DFT code, r²SCAN single point with density of states (12 atoms, 256 k-points, 1,568-point k-mesh for the density of states): 32 s on 16 vCPUs (AMD EPYC)."]}}